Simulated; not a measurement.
{"formula": "Mg3Rh2Ga", "space_group": "Fd-3m", "property": "Bader charges", "method": {"name": "r²SCAN, with Bader's analysis of the density", "program": "our DFT code", "known_error": "In our tests on over 100 crystals, our DFT code's and VASP's mean charges of an element differed by 0.01 e in the median, and by about 0.3 e at most, in perchlorates, where our DFT code's match a calculation with all the electrons."}, "notes": ["A Bader charge is not an oxidation state: in a salt it's usually smaller, and in an alloy it also counts how the atoms share the space.", "Our own script averages the atoms' charges, and gives any maximum of the density on a bond between two like atoms of a non-metal or metalloid to those atoms.", "Electrons between the atoms, as in an electride, count as an atom's unless the density has a maximum there."], "values": {"mean_charges_e": {"Mg": 1.49, "Rh": -2.28, "Ga": 0.11}, "mean_basin_volumes_Å3": {"Mg": 7.1, "Rh": 32.1, "Ga": 14.5}}, "structure": {"origin_choice": 2, "cell": {"a": 11.702}, "sites": [["Mg", "48f", 0.4258, 0.125, 0.125], ["Rh", "32e", 0.2129, 0.2129, 0.2129], ["Ga", "16c", 0, 0, 0]], "relaxed_in": "r²SCAN", "starting_structure": "a guess, made by putting other elements into another crystal's structure, and relaxing or resizing it with learned potentials"}, "ground_state": {"method": "r²SCAN", "program": "our DFT code", "energy_above_hull_meV_per_atom": 0, "magnetic_order": "none"}, "run_times": {"this_property": ["Our DFT code, r²SCAN single point with Bader charges (24 atoms, 6×6×6 k-mesh): 86 s on 4 vCPUs (Intel Xeon)."]}}